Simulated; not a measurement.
{"series": "Single impacts of Ar at 50 eV on a rearranged form of amorphous Si₃N₄ with F and NH, along the normal", "what_changes": "the aim", "about": "These values are gathered from the members' own records, and the series may have further members that aren't given here. A pair of members is compared in the methods that have both. The methods disagree on it if two put it in opposite orders, each by more than any stated margin, and it's otherwise too close to tell if one is within that margin. Signs are counted likewise. A percentage is null where the mean size is within the margin. Agreement between methods doesn't show that they're right.", "quantities": [{"quantity": "the share of its energy that the projectile takes away, in %", "methods_and_checks": ["Each value is from one trajectory of a neutral atom into a slab at rest, by Born–Oppenheimer dynamics in VASP in the functional that is named. It hasn't been checked against measurements. The periodic cells are small, which can change what leaves and the damage. Such cells were tested against much larger ones with Ar, on a learned potential. Where either cell lost an atom off its top, both lost as many in about 70%. The counts of broken bonds differed by 28% of their mean. Bonds are judged by distance."], "members": [{"member": "a point 0.1 Å from the highest Si atom", "note": "In r²SCAN: The Ar is reflected, and keeps 3.38 eV (6.8% of its energy). Knocked clear, but too slow to get away: F. Once relaxed, atoms of the slab that have moved by over 1 Å: 2 Si and 1 F (the deepest began 2.1 Å beneath the host's top). The furthest move is 4.74 Å. Bonds between its remaining atoms that are broken: 2 Si–N and 1 Si–F. New ones: 2 Si–N and 1 Si–F (1.60 to 2.10 Å). Its own record lists a doubt.", "r²SCAN": 6.8}, {"member": "a point 0.1 Å from the middle of the widest gap between the top atoms", "note": "In r²SCAN: The Ar is reflected, and keeps 2.71 eV (5.4% of its energy). Knocked out through the back: H. The impact reaches the slab's back, so the slab wasn't relaxed. Its own record lists a doubt.", "r²SCAN": 5.4}, {"member": "point 1 of an evenly scattered sequence", "note": "In r²SCAN: The Ar is reflected, and keeps 2.83 eV (5.7% of its energy). Nothing else leaves within 351 fs. Once relaxed, atoms of the slab that have moved by over 1 Å: 2 Si, 1 N, 1 F and 1 H (the deepest began 3.0 Å beneath the host's top). The furthest move is 3.31 Å. Bonds between its remaining atoms that are broken: 3 Si–N. New ones: 4 Si–N and 1 Si–H (1.74 to 2.08 Å). Its own record lists a doubt.", "r²SCAN": 5.7}, {"member": "point 2 of an evenly scattered sequence", "note": "In r²SCAN: The Ar hasn't left by the end, when it's 4.0 Å beneath the host's top, with 0.3 eV of kinetic energy. Nothing leaves within 319 fs. The impact reaches the slab's back, so the slab wasn't relaxed. Its own record lists a doubt."}]}, {"quantity": "the projectile's greatest depth beneath the host's highest atom, in Å", "methods_and_checks": ["Each value is from one trajectory of a neutral atom into a slab at rest, by Born–Oppenheimer dynamics in VASP in the functional that is named. It hasn't been checked against measurements."], "members": [{"member": "a point 0.1 Å from the highest Si atom", "note": "Its own record lists a doubt.", "r²SCAN": -0.04}, {"member": "a point 0.1 Å from the middle of the widest gap between the top atoms", "note": "Its own record lists a doubt.", "r²SCAN": 4.25}, {"member": "point 1 of an evenly scattered sequence", "note": "Its own record lists a doubt.", "r²SCAN": 0.79}, {"member": "point 2 of an evenly scattered sequence", "note": "Its own record lists a doubt.", "r²SCAN": 4.64}]}, {"quantity": "the greatest kinetic energy of any of the slab's atoms, in eV", "methods_and_checks": ["Each value is from one trajectory of a neutral atom into a slab at rest, by Born–Oppenheimer dynamics in VASP in the functional that is named. It hasn't been checked against measurements."], "members": [{"member": "a point 0.1 Å from the highest Si atom", "note": "Its own record lists a doubt.", "r²SCAN": 23.92}, {"member": "a point 0.1 Å from the middle of the widest gap between the top atoms", "note": "Its own record lists a doubt.", "r²SCAN": 11.79}, {"member": "point 1 of an evenly scattered sequence", "note": "Its own record lists a doubt.", "r²SCAN": 8.13}, {"member": "point 2 of an evenly scattered sequence", "note": "Its own record lists a doubt.", "r²SCAN": 8.54}]}, {"quantity": "the potential energy at the step with the greatest force on the projectile, in eV", "methods_and_checks": ["Single points in VASP on structures from one r²SCAN trajectory for each member, counted from the slab at rest and the projectile far away. All the methods share those structures, and what an impact leaves is partly chance, so their agreement doesn't make a jump between members a trend. No such energy has been checked against a measurement."], "members": [{"member": "a point 0.1 Å from the highest Si atom", "note": "Its own record lists a doubt.", "r²SCAN": 14.45, "r²SCAN+rVV10": 14.33, "PBEsol": 13.79, "RPBE": 14.72}, {"member": "a point 0.1 Å from the middle of the widest gap between the top atoms", "note": "Its own record lists a doubt.", "r²SCAN": 12.56, "r²SCAN+rVV10": 12.36, "PBEsol": 11.7, "RPBE": 12.76}, {"member": "point 1 of an evenly scattered sequence", "note": "Its own record lists a doubt.", "r²SCAN": 21.93, "r²SCAN+rVV10": 21.76, "PBEsol": 21.07, "RPBE": 22.63}, {"member": "point 2 of an evenly scattered sequence", "note": "Its own record lists a doubt.", "r²SCAN": 11.43, "r²SCAN+rVV10": 11.25, "PBEsol": 10.63, "RPBE": 11.78}], "agreement": {"margin": 0.2, "all methods": {"on_each_member's_sign": {"agree": 4, "disagree": 0}, "on_each_pair's_order": {"agree": 6, "disagree": 0}}, "r²SCAN+rVV10 against r²SCAN": {"on_each_member's_sign": {"agree": 4, "disagree": 0}, "on_each_pair's_order": {"agree": 6, "disagree": 0}, "mean_difference": -0.167, "mean_absolute_difference_as_percent_of_the_mean_size": 1.1, "mean_absolute_difference_in_changes_between_members_as_percent_of_their_mean_size": 0.7}, "PBEsol against r²SCAN": {"on_each_member's_sign": {"agree": 4, "disagree": 0}, "on_each_pair's_order": {"agree": 6, "disagree": 0}, "mean_difference": -0.795, "mean_absolute_difference_as_percent_of_the_mean_size": 5.3, "mean_absolute_difference_in_changes_between_members_as_percent_of_their_mean_size": 2.0}, "RPBE against r²SCAN": {"on_each_member's_sign": {"agree": 4, "disagree": 0}, "on_each_pair's_order": {"agree": 6, "disagree": 0}, "mean_difference": 0.38, "mean_absolute_difference_as_percent_of_the_mean_size": 2.5, "mean_absolute_difference_in_changes_between_members_as_percent_of_their_mean_size": 4.7}}}]}